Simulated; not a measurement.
{"material": "P4/nmm ThOSe(001) on I4₁/a SrZnF₄(001)", "family": "junctions of semiconductors and insulators", "design": {"substrate": "SrZnF4", "film": "ThOSe", "fit": 1}, "method": "One abrupt interface between two stoichiometric slabs in vacuum, at 0 K, with the film strained to the substrate. Indices are on the axes of each space group's standard setting. Each crystal was relaxed beforehand in r²SCAN+rVV10 in VASP. The learned potential PET-MAD ranked its faces and endings, and with D3 chose the arrangement, and but for magnetic metals and some other magnets set the film's thinning and inner displacements and each slab's far face, which DFT holds as they are. r²SCAN+rVV10 in our DFT code (PAW, 480 eV, dipole correction) relaxed up to 6 Å on each side of the interface, and the same atoms of each slab alone, for up to three pairs of endings. The values are those of the pair with the highest work of separation less the cost of its two cuts, which is the potential's less what the bare slabs gain in DFT. Band edges are those of the unstrained bulk crystals in HSE06, plus any spin–orbit shift from r²SCAN in VASP, lined up by the atoms' potentials in each slab's middle, and followed to the interface along any field there.", "check_against_measurements": {"summary": "The valence offsets were compared with published measurements on 103 pairs, whatever face was measured, and the conduction offsets on 40, many of them derived from measured gaps. They were 0.91 and 0.93 eV off (root mean square). Half of the valence offsets were within 0.38 eV, but 19 missed by over 1 eV, and the worst by 3.9 eV. Sorted afterwards, those with a face that is said to be made neutral by a partly filled plane, or with a warning of a field, did no better than predicting no change, and those with a gap of over 6 eV were about 1.2 eV off. The work and the dipole are unchecked. About a fifth of the library was added after this comparison: most of its magnets, ordered alloys and semimetals, every crystal of over 24 atoms, and those with Pr, Nd or a noble gas.", "properties": {"valence offset": {"bar": "missed, with a mean error in a change of 0.92 eV, against a bar of 0.35 and 1.76 for predicting no change", "least_change_taken_as_resolved": "0.95 eV"}, "conduction offset": {"bar": "missed, with a mean error in a change of 0.70 eV, against a bar of 0.35 and 1.42 for predicting no change", "least_change_taken_as_resolved": "0.95 eV"}}}, "known_limit": "Our DFT code often warns that a k-mesh, which is shifted off Γ, lacks the crystal's symmetry. For 107 bulk crystals with that warning, the HSE06 gaps were within 0.1 eV of VASP's. Its effect on the slabs is untested.", "warnings": ["Nothing tests how far the two crystals would react in time, or whether this interface could be grown. Other faces, endings or oxygen contents can give very different values."], "substrate": {"formula": "SrZnF4", "space_group": "I4_1/a", "lattice_lengths_A": [5.427, 5.427, 11.55], "face": "(001)", "cells_in_the_ending": 1, "outer_planes_before_relaxing": "F₂, SrZn at 1.0 Å, F₂ at 2.0 Å, F₂ at 2.9 Å", "on_the_relaxed_bare_face": "each element's outermost atom lies at a depth of 0.0 Å for F, 0.9 Å for Zn and 1.0 Å for Sr", "hse06_gap_eV": 7.66, "r2scan_rvv10_gap_without_spin_orbit_coupling_eV": 5.89, "spin_orbit_coupling_included": true, "bare_ionisation_energy_eV": 10.05, "bare_electron_affinity_eV": 2.4}, "film": {"formula": "ThOSe", "space_group": "P4/nmm", "lattice_lengths_A": [4.03, 4.03, 7.042], "face": "(001)", "cells_in_the_ending": 1, "outer_planes_before_relaxing": "Se, Th at 1.2 Å, O₂ at 2.5 Å", "on_the_relaxed_bare_face": "each element's outermost atom lies at a depth of 0.0 Å for Se, 1.4 Å for Th and 2.8 Å for O", "note": "The lattice lengths are the unstrained crystal's, and the bare levels the strained film's.", "hse06_gap_eV": 1.31, "r2scan_rvv10_gap_without_spin_orbit_coupling_eV": 1.17, "spin_orbit_coupling_included": true, "bare_ionisation_energy_eV": 6.08, "bare_electron_affinity_eV": 4.77}, "fit": "2 cells of ThOSe(001) on 1 of SrZnF₄(001), with [1-10] along [100], in 29.4 Å² and 90 atoms; the film is strained by −4.8% and −4.8% in the plane and +6.1% along its normal", "values": {"valence_offset_eV": 4.67, "conduction_offset_eV": -1.67, "work_of_separation_J_per_m2": 0.84, "shortest_distance_across_A": 2.68, "interface_dipole_eV": 0.7, "alignment": "straddling (type I), with the lower conduction edge in ThOSe and the higher valence edge in ThOSe"}, "standard_errors": {}, "definitions": {"valence_offset_eV": "The film's valence edge less the substrate's.", "conduction_offset_eV": "The film's conduction edge less the substrate's.", "work_of_separation_J_per_m2": "The energy to part the interface into two relaxed slabs, with the film still strained.", "shortest_distance_across_A": "The shortest distance between an atom of the substrate and one of the film.", "interface_dipole_eV": "How far joining raises the film's levels against the substrate's, from where a common vacuum level puts them."}, "search": ["the learned potential PET-MAD, with D3's dispersion, relaxed 32 placings, and has a work of separation of 1.02 J/m² for this one", "SrZnF₄ ends, before relaxing and in one cell of its face, in F₂, SrZn at 1.0 Å, F₂ at 2.0 Å, F₂ at 2.9 Å", "ThOSe ends, before relaxing and in one cell of its face, in Se, Th at 1.2 Å, O₂ at 2.5 Å"], "other_endings": [], "bonding": "shortest distance across 2.68 Å (Th–F, the film's atom first); contacts within 1.17 times their covalent radii and 0.7 Å of both atoms' shortest: Th–F 6.8 per nm² at 2.68 Å, Se–Sr 6.8 per nm² at 3.19 Å", "structure": {"cell_A": [[5.427, 0.0, 0.0], [0.0, 5.427, 0.0], [0.0, 0.0, 64.0]], "symbols": "F F Sr Zn F F F F Sr Zn F F F F Sr Zn F F F F Sr Zn F F F F Sr Zn F F F F Sr Zn F F F F Sr Zn F F Se Th O O Th Se Se Th O O Th Se Se Th O O Th Se Se Th O O Th Se Se Th O O Th Se Se Th O O Th Se Se Th O O Th Se Se Th O O Th Se", "substrate_atoms": 42, "positions_from_the_learned_potential_A": [[1.06, 4.15, 7.71], [4.37, 1.28, 7.71], [2.71, 2.71, 8.66], [5.43, 5.43, 8.6], [4.06, 4.49, 9.61], [1.38, 0.93, 9.6], [1.4, 3.59, 10.58], [4.04, 1.83, 10.57], [2.71, 5.42, 11.53], [5.43, 2.71, 11.55], [4.53, 4.09, 12.54], [0.9, 1.33, 12.54], [3.62, 1.35, 13.44], [1.8, 4.08, 13.44], [0.0, 0.0, 14.44], [2.71, 2.71, 14.44], [1.35, 1.8, 15.44], [4.08, 3.62, 15.44], [4.08, 0.91, 16.32], [1.35, 4.52, 16.32], [0.0, 2.71, 17.33], [2.71, 0.0, 17.33], [1.8, 1.37, 18.33], [3.62, 4.06, 18.33], [0.91, 4.06, 19.21], [4.52, 1.37, 19.21], [2.71, 2.71, 20.21], [0.0, 0.0, 20.21], [4.06, 4.52, 21.22], [1.37, 0.91, 21.22], [1.4, 3.63, 22.12], [4.04, 1.79, 22.12], [2.71, 0.0, 23.11], [5.42, 2.72, 23.02], [4.56, 4.09, 24.07], [0.88, 1.36, 24.07], [3.58, 1.41, 25.08], [1.85, 4.05, 25.08], [0.0, 0.02, 25.88], [2.72, 2.73, 26.19], [1.44, 1.53, 27.11], [3.99, 3.93, 27.11], [4.07, 4.09, 56.29], [1.36, 4.09, 54.92], [0.0, 0.02, 53.55], [0.0, 2.73, 53.54], [4.07, 4.08, 52.14], [1.35, 4.09, 50.85], [4.07, 4.08, 48.79], [1.35, 4.09, 47.48], [5.42, 0.02, 46.08], [5.42, 2.73, 46.09], [4.07, 4.08, 44.68], [1.35, 4.09, 43.37], [4.07, 4.08, 41.32], [1.35, 4.09, 40.01], [5.42, 0.02, 38.61], [5.42, 2.73, 38.61], [4.07, 4.08, 37.21], [1.35, 4.09, 35.9], [4.07, 4.08, 33.85], [1.35, 4.09, 32.53], [5.42, 0.01, 31.15], [5.43, 2.73, 31.15], [4.06, 4.08, 29.74], [1.34, 4.12, 28.48], [1.36, 1.37, 56.29], [4.07, 1.37, 54.92], [2.71, 2.73, 53.55], [2.71, 0.02, 53.54], [1.35, 1.37, 52.14], [4.07, 1.37, 50.85], [1.35, 1.37, 48.79], [4.07, 1.37, 47.48], [2.71, 2.73, 46.08], [2.71, 0.02, 46.09], [1.35, 1.37, 44.68], [4.07, 1.37, 43.37], [1.35, 1.37, 41.32], [4.07, 1.37, 40.01], [2.71, 2.73, 38.61], [2.71, 0.02, 38.61], [1.35, 1.37, 37.21], [4.07, 1.37, 35.9], [1.35, 1.37, 33.85], [4.07, 1.37, 32.53], [2.71, 2.73, 31.15], [2.71, 0.01, 31.15], [1.36, 1.38, 29.75], [4.09, 1.34, 28.48]], "relaxed_positions_A": [[1.06, 4.15, 7.71], [4.37, 1.28, 7.71], [2.71, 2.71, 8.66], [5.43, 5.43, 8.6], [4.06, 4.49, 9.61], [1.38, 0.93, 9.6], [1.4, 3.59, 10.58], [4.04, 1.83, 10.57], [2.71, 5.42, 11.53], [5.43, 2.71, 11.55], [4.53, 4.09, 12.54], [0.9, 1.33, 12.54], [3.62, 1.35, 13.44], [1.8, 4.08, 13.44], [0.0, 0.0, 14.44], [2.71, 2.71, 14.44], [1.35, 1.8, 15.44], [4.08, 3.62, 15.44], [4.08, 0.91, 16.32], [1.35, 4.52, 16.32], [0.0, 2.71, 17.33], [2.71, 0.0, 17.33], [1.8, 1.37, 18.33], [3.62, 4.06, 18.33], [0.91, 4.06, 19.21], [4.52, 1.37, 19.21], [2.71, 2.71, 20.21], [0.0, 0.0, 20.21], [4.06, 4.52, 21.22], [1.37, 0.91, 21.22], [1.38, 3.64, 22.09], [4.05, 1.79, 22.09], [2.71, 0.0, 23.13], [5.42, 2.72, 23.05], [4.56, 4.11, 24.04], [0.88, 1.34, 24.05], [3.59, 1.43, 25.03], [1.84, 4.02, 25.04], [0.0, 0.01, 25.88], [2.72, 2.72, 26.2], [1.44, 1.52, 27.07], [3.99, 3.94, 27.07], [4.07, 4.08, 56.32], [1.36, 4.08, 54.94], [0.0, 0.01, 53.57], [0.0, 2.73, 53.57], [4.07, 4.08, 52.16], [1.36, 4.08, 50.87], [4.07, 4.08, 48.82], [1.35, 4.08, 47.51], [5.42, 0.01, 46.11], [5.42, 2.73, 46.11], [4.07, 4.08, 44.71], [1.36, 4.08, 43.4], [4.07, 4.08, 41.34], [1.35, 4.08, 40.03], [5.42, 0.01, 38.63], [5.42, 2.73, 38.64], [4.07, 4.08, 37.23], [1.36, 4.08, 35.92], [4.07, 4.08, 33.87], [1.35, 4.08, 32.54], [5.43, 0.01, 31.15], [5.43, 2.73, 31.15], [4.07, 4.08, 29.75], [1.34, 4.11, 28.45], [1.36, 1.37, 56.32], [4.07, 1.37, 54.94], [2.71, 2.73, 53.57], [2.71, 0.01, 53.57], [1.35, 1.37, 52.16], [4.07, 1.37, 50.87], [1.36, 1.37, 48.82], [4.07, 1.37, 47.51], [2.71, 2.73, 46.11], [2.71, 0.01, 46.11], [1.35, 1.37, 44.71], [4.07, 1.37, 43.4], [1.36, 1.37, 41.34], [4.07, 1.37, 40.03], [2.71, 2.73, 38.63], [2.71, 0.01, 38.64], [1.35, 1.37, 37.23], [4.07, 1.37, 35.92], [1.36, 1.37, 33.87], [4.07, 1.37, 32.54], [2.71, 2.73, 31.14], [2.71, 0.01, 31.15], [1.36, 1.37, 29.75], [4.08, 1.34, 28.45]], "largest_force_eV_per_A": 0.028}, "notes_on_the_results": {"warnings": ["In the slab of ThOSe, the elements' potentials have shifted from the bulk's by amounts that differ by 0.45 eV, and their mean places its edges."]}, "run_times": ["structure search with the learned potential PET-MAD and D3 (90 atoms): 142 s on 16 vCPUs (Intel Xeon).", "r²SCAN+rVV10 potentials and edges of a bulk crystal in our DFT code, 2 runs (6 to 12 atoms): 6 to 11 s each on 16 vCPUs (AMD EPYC, Intel Xeon).", "HSE06 band edges of a bulk crystal in our DFT code, 2 runs (6 to 12 atoms): 9 to 19 s each on 16 vCPUs (AMD EPYC).", "r²SCAN+rVV10 relaxation of a slab in our DFT code, 3 runs (42 to 90 atoms): 35 to 340 s each on 16 vCPUs (Intel Xeon).", "r²SCAN+rVV10 single point of a slab in our DFT code, 3 runs (42 to 90 atoms): 16 to 131 s each on 16 vCPUs (AMD EPYC, Intel Xeon)."]}